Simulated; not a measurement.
{"formula": "La3RuGa", "space_group": "Pnma", "property": "plasma frequency and Fermi velocity", "method": {"name": "r²SCAN", "program": "The DFT code and BoltzTraP2 26.3.1", "known_error": "In our tests on 28 metals, its plasma frequencies missed the measured ones by 13% in the median and were mostly too high, most of all in the magnets Fe and FeSn, at 1.7 and 2.6 times the measured."}, "notes": ["BoltzTraP2 interpolated the bands from 189 irreducible k-points. The sums over the Fermi surface are at 300 K, without spin–orbit coupling. The plasma frequency is Drude's, unscreened. All electrons are taken to have one mean free path λ, which isn't calculated. Correlations that make electrons heavier are left out."], "structure": {"cell": {"a": 8.732, "b": 5.024, "c": 12.912}, "sites": [["La", "4c", 0.0128, 0.25, 0.1189], ["La", "4c", 0.1714, 0.25, 0.7162], ["La", "4c", 0.3711, 0.25, 0.9962], ["Ru", "4c", 0.2872, 0.25, 0.5415], ["Ga", "4c", 0.1504, 0.25, 0.3444]], "relaxed_in": "r²SCAN", "starting_structure": "a guess, made by putting other elements into another crystal's structure, and relaxing or resizing it with learned potentials"}, "values": {"plasma_frequency_eV": 1.84, "rms_fermi_velocity_1e5_m_per_s": 2.43, "resistivity_times_mean_free_path_1e-16_ohm_m2": 38.9, "lowest_plasma_frequency_eV": 1.42, "highest_plasma_frequency_eV": 2.38, "resistivity_times_mean_free_path_along_best_axis_1e-16_ohm_m2": 23.8, "resistivity_times_mean_free_path_along_worst_axis_1e-16_ohm_m2": 64.2}, "ground_state": {"method": "r²SCAN", "program": "dft", "energy_above_hull_meV_per_atom": 0, "magnetic_order": "none"}, "notes_on_the_results": {"notes": ["The plasma frequency is 2.38 eV along b, 1.56 along a and 1.42 along c, with a root mean square of 1.84. On their own k-mesh, these sums have 0.62 states per eV and atom at the Fermi level.", "The resistivity times λ is 23.8 × 10⁻¹⁶ Ω m² along b, 51.3 along a and 64.2 along c, with a harmonic mean of 38.9."]}, "run_times": {"this_property": ["r²SCAN single point with band energies, 5 runs (20 atoms, 96 k-points): from 17 s (bands at 36 k-points) to 78 s (bands at 320 k-points) on 16 vCPUs, summing to 3.8 min.", "BoltzTraP2, band interpolation and Boltzmann transport, 3 runs (20 atoms): from 3 s (10 bands, 36 irreducible k-points) to 4 s (11 bands, 189 irreducible k-points) on 4 vCPUs (AMD EPYC), summing to 10 s.", "Together these used 61 vCPU-minutes."]}}